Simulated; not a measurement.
{"formula": "Ac3I2O10", "space_group": "I4/mmm", "property": "magnetic ordering temperature, exchange couplings and magnons", "method": {"name": "r²SCAN linear response, with a classical Monte Carlo", "program": "The DFT code and UppASD 6.0.2", "known_error": "Our tests had too few crystals with such spins to give its error, but a weak ferromagnet's temperature can be over ten times too high."}, "notes": ["These values belong to the calculated collinear order, which may well not be the real one, and another order would have others.", "The spins are turned slightly, with all the electrons free to relax, and the energy is mapped on E = −Σ J e·e over pairs of unit vectors, so a positive J favours parallel spins.", "The response is on a k-mesh of 441 points, with 162 empty bands and a smearing of 0.1 eV.", "The Curie–Weiss temperature is much rougher than an ordering temperature, and can have the wrong sign where couplings compete.", "An element's sites are numbered as they come in the structure.", "The values leave out spin–orbit coupling.", "The remaining notes are on the crystal's structure and ground state.", "Without a U, r²SCAN can turn an insulating oxide or halide with moments into a metal.", "r²SCAN can give a metal moments that are too large, or that the real one lacks, and can choose the wrong order."], "caution": "Some of these results are doubtful; see the notes after them.", "structure": {"cell": {"a": 5.729, "c": 13.961}, "sites": [["Ac", "2a", 0, 0, 0], ["Ac", "4d", 0, 0.5, 0.25], ["I", "4e", 0, 0, 0.3923], ["O", "4e", 0, 0, 0.2584], ["O", "16m", 0.2409, 0.2409, 0.3817]], "relaxed_in": "r²SCAN", "starting_structure": "a guess, made by putting other elements into another crystal's structure, and relaxing or resizing it with learned potentials"}, "values": {"curie_temperature_K": null}, "ground_state": {"method": "r²SCAN", "program": "dft", "energy_above_hull_meV_per_atom": 0, "magnetic_order": "ferromagnetic", "kind_of_order_is_decided_in_this_method": false}, "notes_on_the_results": {"notes": ["None of the figures below is given as a value, since its spins lie on molecules or small clusters, whose atoms turn together, and the model takes each atom for a spin of its own.", "An oxide or a halide without a gap is often a false metal, whose couplings can be far from the real crystal's.", "In this calculation it is a metal. Its spins are I 0.14 and O2 0.06 μB, with what they induce around them.", "The chief couplings in meV, each with the first atom's number of such neighbours: I–O2 +2.2 (4 at 1.96 Å), +4.2 (4 at 3.71 Å); O2–O2 +1.4 (2 at 2.76 Å), −0.05 (2 at 2.97 Å), +1.8 (1 at 3.30 Å), +0.01 (1 at 3.68 Å), +2.0 (1 at 3.90 Å), +1.7 (2 at 4.30 Å), −0.05 (2 at 9.10 Å), 0.00 (4 at 9.10 Å); I–I +9.9 (1 at 3.01 Å). They are chosen by strength, number and nearness, and the strongest left out is O2–O2 +1.6 (1 at 5.11 Å).", "All of one atom's couplings add up to: I +31.3, O2 +16.2 meV. The model fades them out between 7 and 14 Å, and each sum is of the faded ones, though the chief couplings are given whole.", "Cooled in UppASD, the model ends in a spiral or canted state, 2.7 meV per spin below this order. That gain is 22.1% of the cooled state's energy. In that state the I–O2 pairs at 7.24 Å that are parallel in this order have a mean cosine of −1.00, and the I–O2 pairs at 7.90 Å that are parallel in this order have a mean cosine of −1.00.", "In a classical Monte Carlo (UppASD) the cooled state orders at 38 K, against 106 K in mean field. That state isn't the collinear order that was calculated. Couplings from small turns may not hold so far from the calculated order, so they suggest only that turning some spins would lower it. In one direction its order has next to no stiffness, since its layers or chains are hardly coupled or since couplings cancel, and a lone layer or chain of such spins never quite orders. So the Monte Carlo's figure is only an estimate: the temperature at which the order spreads across the finite sample that was simulated, or across one of its layers. Whether and where the real crystal orders would depend on its anisotropy and on quantum fluctuations, which are left out. The Curie–Weiss temperature is +80 K.", "The remaining notes are on the crystal's structure and ground state.", "The crystal's relaxation began in space group C2/m with 15 atoms in the primitive cell, and ended within 0.03 Å of the higher symmetry of space group I4/mmm.", "The magnetic order is undecided, since no order with opposed spins was tried."]}, "run_times": {"this_property": ["r²SCAN single point (15 atoms, 64 k-points, spin-polarised, light settings): 50 s on 4 vCPUs (Intel Xeon).", "r²SCAN single point with exchange couplings (15 atoms, 441 k-points, spin-polarised): 88 min on 16 vCPUs (AMD EPYC).", "UppASD, classical Heisenberg Monte Carlo temperature scan with the model's ground state (10 spins and 2,456 couplings per cell, supercells of some thousands of spins): 1.8 min on 16 vCPUs (AMD EPYC).", "Together these used 24 vCPU-hours."]}}